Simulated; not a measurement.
{"material": "P6₃/mmc AlTi₄N₃(0001) on C2/c LaNbO₄(22-1)", "family": "metals on semiconductors and insulators", "design": {"substrate": "LaNbO4", "film": "AlTi4N3", "fit": 1}, "method": "One abrupt interface between two stoichiometric slabs in vacuum, at 0 K, with the film strained to the substrate. Indices are on the axes of each space group's standard setting. Each crystal was relaxed beforehand in r²SCAN+rVV10 in VASP. The learned potential PET-MAD ranked its faces and endings, and with D3 chose the arrangement, and but for magnetic metals and some other magnets set the film's thinning and inner displacements and each slab's far face, which DFT holds as they are. r²SCAN+rVV10 in our DFT code (PAW, 480 eV, dipole correction) relaxed up to 6 Å on each side of the interface, and the same atoms of each slab alone, for up to three pairs of endings. The values are those of the pair with the highest work of separation less the cost of its two cuts, which is the potential's less what the bare slabs gain in DFT. Band edges are those of the unstrained bulk crystals in HSE06, plus any spin–orbit shift from r²SCAN in VASP, lined up by the atoms' potentials in each slab's middle, and followed to the interface along any field there.", "check_against_measurements": {"summary": "The barriers were compared with published measurements on 249 pairs, whatever face was measured and with a pair's two barriers related by its measured gap, and were 0.45 eV off for electrons and 0.53 for holes (root mean square), with the largest misses on wide gaps. Their differences between two substrates under one metal beat predicting none, though for electrons only narrowly without the gaps of over 5 eV, but those between two metals on one substrate didn't: they were 0.44 eV off against 0.38, though 70% of those measured at 0.2 eV or more had the right sign. The works were compared with those of 62 pairs, mostly from liquid drops on ceramics or glass and then raised by 28% (the median by which the solid metals' calculated surface energies exceed their liquids' measured surface tensions), and were 0.76 J/m² too high on average, most of all on nitrides, SiC and diamond, and their differences were worse than predicting none (1.04 against 0.54 J/m²). The dipole is unchecked. Where two metals' barriers were calculated to differ by 0.65 eV or more, the measured difference was typically a third of that, so a ranking of metals is the calculation's, and may not hold in real contacts. The 25 electron barriers that were calculated at 0.6 eV or less, with 1.5 eV or more for holes, were 0.5 eV too low on average. About a fifth of the library was added after this comparison: most of its magnets, ordered alloys and semimetals, every crystal of over 24 atoms, and those with Pr, Nd or a noble gas. Eleven electron barriers with those metals, seven of them Cr's, were then 0.77 eV off, or 0.43 without Cr on BN, which was 2.2 eV too low. Three more were stopped unfinished.", "properties": {"electron barrier": {"bar": "missed, with an error in a change of substrate of 0.63 eV, against a bar of 0.40 and 1.31 for predicting no change", "least_change_taken_as_resolved": "0.65 eV"}, "hole barrier": {"bar": "missed, with an error in a change of substrate of 0.80 eV, against a bar of 0.40 and 1.71 for predicting no change", "least_change_taken_as_resolved": "0.8 eV"}}, "failed": {"a barrier's change between two metals on one substrate": "an error of 0.44 eV, against a bar of 0.40 and 0.38 for predicting no change", "work of separation": "an error in a change of 1.04 J/m², against a bar of 0.45 and 0.54 for predicting no change"}}, "known_limit": "Against measurements of liquid metals on crystals with a gap, this method's works of separation did worse than predicting no change. They are those of ideal, clean faces, and can be many times the measured ones, above all on diamond, SiC and nitrides. Our DFT code often warns that a k-mesh, which is shifted off Γ, lacks the crystal's symmetry. For 107 bulk crystals with that warning, the HSE06 gaps were within 0.1 eV of VASP's. Its effect on the slabs is untested.", "warnings": ["Nothing tests how far the two crystals would react in time, or whether this interface could be grown. Other faces, endings or oxygen contents can give very different values."], "caution": "Some of these results are doubtful; see the notes after them.", "substrate": {"formula": "LaNbO4", "space_group": "C2/c", "lattice_lengths_A": [7.321, 11.467, 5.193], "face": "(22-1)", "cells_in_the_ending": 1, "outer_planes_before_relaxing": "O, O₃ at 1.1 Å, La₂Nb₂ at 1.7 Å, O₃ at 2.3 Å (the cut goes through a plane of O₂, and leaves it partly filled, with O)", "on_the_relaxed_bare_face": "each element's outermost atom lies at a depth of 0.0 Å for O, 1.6 Å for Nb and 1.7 Å for La", "hse06_gap_eV": 5.26, "r2scan_rvv10_gap_without_spin_orbit_coupling_eV": 4.21, "spin_orbit_coupling_included": true, "bare_ionisation_energy_eV": 7.67, "bare_electron_affinity_eV": 2.41}, "film": {"formula": "AlTi4N3", "space_group": "P6_3/mmc", "lattice_lengths_A": [2.978, 2.978, 23.392], "face": "(0001)", "cells_in_the_ending": 1, "outer_planes_before_relaxing": "Ti, N at 1.2 Å, Ti at 2.4 Å", "on_the_relaxed_bare_face": "each element's outermost atom lies at a depth of 0.0 Å for Ti, 1.1 Å for N and 9.4 Å for Al", "note": "The lattice lengths are the unstrained crystal's, and the bare levels the strained film's.", "bare_work_function_eV": 4.89}, "fit": "14 cells of AlTi₄N₃(0001) on 2 of LaNbO₄(22-1), with [5-4-10] along [102], in 107.1 Å² and 256 atoms; the film is strained by +1.6% and −2.0% in the plane and +0.2% along its normal", "values": {"electron_barrier_eV": 1.17, "hole_barrier_eV": 4.1, "work_of_separation_J_per_m2": 2.5, "shortest_distance_across_A": 1.98, "interface_dipole_eV": 1.31}, "standard_errors": {}, "definitions": {"electron_barrier_eV": "The substrate's conduction edge less the Fermi level.", "hole_barrier_eV": "The Fermi level less the substrate's valence edge.", "work_of_separation_J_per_m2": "The energy to part the interface into two relaxed slabs, with the film still strained.", "shortest_distance_across_A": "The shortest distance between an atom of the substrate and one of the film.", "interface_dipole_eV": "How far joining raises the film's levels against the substrate's, from where a common vacuum level puts them."}, "search": ["the learned potential PET-MAD, with D3's dispersion, relaxed 32 placings of 2 pairs of endings, and has a work of separation of 2.73 J/m² for this one", "LaNbO₄ ends, before relaxing and in one cell of its face, in O, O₃ at 1.1 Å, La₂Nb₂ at 1.7 Å, O₃ at 2.3 Å (the cut goes through a plane of O₂, and leaves it partly filled, with O)", "AlTi₄N₃ ends, before relaxing and in one cell of its face, in Ti, N at 1.2 Å, Ti at 2.4 Å"], "other_endings": ["in the same DFT with AlTi₄N₃ ending in Al, Ti at 2.2 Å, which ranks 1.24 J/m² behind: electron barrier 1.12 eV, hole barrier 4.14 eV, dipole +0.53 eV and work of separation 1.29 J/m², with a bare work function of 4.06 eV for AlTi₄N₃ and Al–O nearest across (its joined cell's furthest atom, of O, moved 0.85 Å)"], "bonding": "shortest distance across 1.98 Å (Ti–O, the film's atom first); contacts within 1.17 times their covalent radii and 0.7 Å of both atoms' shortest: Ti–O 18.7 per nm² at 1.98–2.56 Å, Ti–Nb 0.9 per nm² at 2.75 Å, Ti–La 0.9 per nm² at 3.25 Å", "structure": {"cell_A": [[-0.288, 7.874, 0.0], [-13.605, 0.0, 0.0], [0.0, 0.0, 43.2]], "symbols": "O O O O Nb La La Nb O O O O O O O O Nb La La Nb O O O O O O O O Nb La La Nb O O O O O O O O Nb La La Nb O O O O O O O O Nb La La Nb O O O O O O O O Nb La La Nb O O O O O O O O Nb La La Nb O O O O O O O O Nb La La Nb O O O O O O O O Nb La La Nb O O O O O O O O Nb La La Nb O O O O O O O O Nb La La Nb O O O O O O O O Nb La La Nb O O O O Al Ti N Ti N Ti N Ti Al Ti N Ti N Ti N Ti Al Ti N Ti N Ti N Ti Al Ti N Ti N Ti N Ti Al Ti N Ti N Ti N Ti Al Ti N Ti N Ti N Ti Al Ti N Ti N Ti N Ti Al Ti N Ti N Ti N Ti Al Ti N Ti N Ti N Ti Al Ti N Ti N Ti N Ti Al Ti N Ti N Ti N Ti Al Ti N Ti N Ti N Ti Al Ti N Ti N Ti N Ti Al Ti N Ti N Ti N Ti", "substrate_atoms": 144, "positions_from_the_learned_potential_A": [[-4.93, 7.77, 6.99], [-6.51, 2.49, 7.9], [-1.95, 0.4, 8.07], [-2.26, 3.75, 8.22], [-1.34, 2.11, 8.6], [-4.64, 3.86, 8.68], [-1.35, 6.08, 8.72], [-4.56, 7.87, 8.68], [-3.71, 6.15, 9.08], [-3.88, 1.81, 9.36], [-6.31, 7.46, 9.38], [-6.63, 4.46, 9.98], [-1.11, 1.82, 10.42], [-1.77, 6.43, 10.97], [-4.07, 4.32, 11.01], [-4.3, 7.76, 11.35], [-3.5, 6.07, 11.59], [-6.5, 0.21, 11.68], [-3.1, 2.14, 11.78], [-6.43, 4.14, 11.81], [-5.61, 2.46, 12.19], [-5.85, 5.86, 12.4], [-1.36, 3.86, 12.42], [-1.67, 0.62, 13.11], [-3.27, 5.84, 13.41], [-3.59, 2.64, 14.1], [-5.88, 0.58, 14.12], [-6.15, 4.03, 14.34], [-5.32, 2.33, 14.67], [-1.83, 4.3, 14.77], [-5.22, 6.27, 14.83], [-1.44, 0.37, 14.93], [-0.9, 6.55, 15.26], [-0.88, 2.12, 15.48], [-3.17, 0.06, 15.5], [-3.78, 4.73, 16.19], [-5.09, 2.08, 16.49], [-5.7, 6.76, 17.18], [-1.19, 4.69, 17.2], [-1.17, 0.27, 17.42], [-0.64, 6.44, 17.75], [-3.66, 0.54, 17.85], [-0.24, 2.51, 17.91], [-3.55, 4.49, 18.01], [-2.73, 2.79, 18.34], [-3.0, 6.24, 18.56], [-5.29, 4.17, 18.58], [-5.61, 0.97, 19.27], [-0.4, 6.2, 19.57], [-0.77, 3.02, 20.26], [-3.07, 0.9, 20.3], [-3.32, 4.38, 20.52], [-2.5, 2.68, 20.78], [-5.86, 4.66, 20.93], [-2.28, 6.6, 20.97], [-5.36, 0.72, 21.06], [-4.81, 6.85, 21.5], [-4.87, 2.46, 21.63], [-0.25, 0.38, 21.62], [-1.03, 4.98, 22.51], [-2.26, 2.39, 22.61], [-2.76, 7.22, 23.36], [-5.19, 4.98, 23.45], [-5.21, 0.53, 23.56], [-4.53, 6.8, 23.63], [-0.65, 1.05, 23.84], [-4.16, 2.81, 23.99], [-0.19, 4.95, 24.23], [-6.46, 2.79, 24.45], [-7.5, 6.36, 25.49], [-2.73, 4.44, 25.51], [-4.61, 6.7, 25.6], [-11.73, 7.77, 6.99], [-13.31, 2.49, 7.9], [-8.76, 0.4, 8.07], [-9.07, 3.75, 8.22], [-8.14, 2.11, 8.6], [-11.44, 3.86, 8.68], [-8.16, 6.08, 8.72], [-11.37, 7.87, 8.68], [-10.51, 6.15, 9.08], [-10.69, 1.81, 9.36], [-13.11, 7.46, 9.38], [-13.43, 4.46, 9.98], [-7.91, 1.82, 10.42], [-8.57, 6.43, 10.97], [-10.87, 4.32, 11.01], [-11.1, 7.76, 11.35], [-10.31, 6.07, 11.59], [-13.3, 0.21, 11.68], [-9.91, 2.14, 11.78], [-13.24, 4.14, 11.81], [-12.41, 2.46, 12.19], [-12.66, 5.86, 12.4], [-8.16, 3.86, 12.42], [-8.47, 0.62, 13.11], [-10.07, 5.84, 13.41], [-10.39, 2.64, 14.1], [-12.68, 0.58, 14.12], [-12.95, 4.03, 14.34], [-12.13, 2.33, 14.67], [-8.64, 4.3, 14.77], [-12.02, 6.27, 14.83], [-8.24, 0.37, 14.93], [-7.7, 6.55, 15.26], [-7.69, 2.12, 15.48], [-9.97, 0.06, 15.5], [-10.59, 4.73, 16.19], [-11.89, 2.08, 16.49], [-12.51, 6.76, 17.18], [-7.99, 4.69, 17.2], [-7.97, 0.27, 17.42], [-7.44, 6.44, 17.75], [-10.46, 0.54, 17.85], [-7.04, 2.51, 17.91], [-10.35, 4.49, 18.01], [-9.53, 2.79, 18.34], [-9.8, 6.24, 18.56], [-12.09, 4.17, 18.58], [-12.41, 0.97, 19.27], [-7.21, 6.2, 19.57], [-7.54, 3.05, 20.23], [-9.81, 0.92, 20.27], [-10.06, 4.42, 20.5], [-9.29, 2.69, 20.76], [-12.59, 4.69, 20.91], [-9.2, 6.61, 21.03], [-12.09, 0.72, 21.07], [-11.65, 6.87, 21.17], [-11.51, 2.56, 21.52], [-7.09, 0.38, 21.61], [-7.7, 5.3, 22.6], [-8.93, 2.46, 22.59], [-9.81, 7.31, 23.31], [-11.97, 5.1, 23.4], [-11.86, 0.92, 23.48], [-11.46, 7.1, 24.27], [-7.69, 0.75, 23.92], [-10.81, 3.06, 23.88], [-7.26, 4.59, 24.33], [-12.98, 3.29, 25.26], [-13.61, 6.86, 24.54], [-8.65, 3.42, 25.42], [-10.4, 5.63, 25.58], [-12.96, 3.32, 36.21], [-0.98, 3.89, 33.99], [-0.58, 2.21, 32.84], [-12.92, 3.34, 31.64], [-0.95, 3.91, 30.4], [-0.55, 2.23, 29.16], [-12.92, 3.37, 27.96], [-0.93, 3.91, 26.68], [-10.94, 1.07, 36.21], [-12.56, 1.64, 33.99], [-12.45, 7.83, 32.84], [-10.9, 1.09, 31.64], [-12.52, 1.66, 30.39], [-12.45, 7.86, 29.12], [-10.89, 1.12, 27.93], [-12.51, 1.76, 26.74], [-12.09, 6.13, 36.21], [-13.71, 6.7, 33.99], [-13.32, 5.02, 32.84], [-12.06, 6.15, 31.64], [-13.69, 6.72, 30.39], [-13.31, 5.05, 29.12], [-12.05, 6.18, 27.94], [-13.68, 6.77, 26.62], [-8.04, 1.63, 36.21], [-9.66, 2.2, 33.99], [-9.27, 0.52, 32.84], [-8.0, 1.65, 31.64], [-9.64, 2.22, 30.39], [-9.25, 0.55, 29.14], [-7.97, 1.68, 27.94], [-9.58, 2.25, 26.8], [-9.2, 6.69, 36.21], [-10.82, 7.27, 33.99], [-10.43, 5.58, 32.84], [-9.16, 6.71, 31.64], [-10.8, 7.28, 30.39], [-10.4, 5.59, 29.15], [-9.14, 6.72, 27.97], [-10.77, 7.28, 26.83], [-10.07, 3.88, 36.21], [-11.69, 4.45, 33.99], [-11.29, 2.77, 32.84], [-10.03, 3.9, 31.64], [-11.67, 4.47, 30.39], [-11.27, 2.79, 29.13], [-10.03, 3.94, 27.92], [-11.73, 4.54, 26.74], [-5.15, 2.19, 36.21], [-6.77, 2.77, 33.99], [-6.37, 1.08, 32.84], [-5.11, 2.21, 31.64], [-6.75, 2.79, 30.39], [-6.35, 1.12, 29.12], [-5.09, 2.22, 27.96], [-6.69, 2.78, 26.62], [-6.3, 7.25, 36.21], [-7.92, 7.83, 33.99], [-7.53, 6.14, 32.84], [-6.27, 7.27, 31.64], [-7.9, 7.84, 30.39], [-7.51, 6.14, 29.16], [-6.23, 7.29, 27.97], [-7.84, 7.79, 26.89], [-7.17, 4.44, 36.21], [-8.79, 5.02, 33.99], [-8.4, 3.33, 32.84], [-7.14, 4.46, 31.64], [-8.77, 5.03, 30.4], [-8.37, 3.36, 29.12], [-7.13, 4.46, 27.92], [-8.78, 5.08, 26.7], [-2.25, 2.75, 36.21], [-3.87, 3.33, 33.99], [-3.48, 1.65, 32.84], [-2.21, 2.78, 31.64], [-3.85, 3.35, 30.4], [-3.47, 1.65, 29.18], [-2.17, 2.78, 27.99], [-3.76, 3.37, 26.91], [-3.41, 7.82, 36.21], [-4.74, 0.52, 33.99], [-4.64, 6.71, 32.84], [-3.37, 7.84, 31.64], [-4.72, 0.53, 30.4], [-4.61, 6.72, 29.14], [-3.35, 7.84, 27.95], [-4.65, 0.54, 26.79], [-4.28, 5.0, 36.21], [-5.9, 5.58, 33.99], [-5.5, 3.9, 32.84], [-4.24, 5.02, 31.64], [-5.87, 5.59, 30.4], [-5.5, 3.91, 29.11], [-4.22, 5.05, 27.94], [-5.9, 5.62, 26.78], [-0.23, 0.5, 36.21], [-1.85, 1.08, 33.99], [-1.74, 7.27, 32.84], [-0.19, 0.53, 31.64], [-1.82, 1.09, 30.4], [-1.71, 7.26, 29.13], [-0.16, 0.56, 27.95], [-1.81, 1.1, 26.93], [-1.38, 5.57, 36.21], [-3.0, 6.14, 33.99], [-2.61, 4.46, 32.84], [-1.35, 5.59, 31.64], [-2.97, 6.16, 30.39], [-2.58, 4.47, 29.16], [-1.31, 5.58, 27.9], [-2.95, 6.08, 26.74]], "relaxed_positions_A": [[-4.93, 7.77, 6.99], [-6.51, 2.49, 7.9], [-1.95, 0.4, 8.07], [-2.26, 3.75, 8.22], [-1.34, 2.11, 8.6], [-4.64, 3.86, 8.68], [-1.35, 6.08, 8.72], [-4.56, 7.87, 8.68], [-3.71, 6.15, 9.08], [-3.88, 1.81, 9.36], [-6.31, 7.46, 9.38], [-6.63, 4.46, 9.98], [-1.11, 1.82, 10.42], [-1.77, 6.43, 10.97], [-4.07, 4.32, 11.01], [-4.3, 7.76, 11.35], [-3.5, 6.07, 11.59], [-6.5, 0.21, 11.68], [-3.1, 2.14, 11.78], [-6.43, 4.14, 11.81], [-5.61, 2.46, 12.19], [-5.85, 5.86, 12.4], [-1.36, 3.86, 12.42], [-1.67, 0.62, 13.11], [-3.27, 5.84, 13.41], [-3.59, 2.64, 14.1], [-5.88, 0.58, 14.12], [-6.15, 4.03, 14.34], [-5.32, 2.33, 14.67], [-1.83, 4.3, 14.77], [-5.22, 6.27, 14.83], [-1.44, 0.37, 14.93], [-0.9, 6.55, 15.26], [-0.88, 2.12, 15.48], [-3.17, 0.06, 15.5], [-3.78, 4.73, 16.19], [-5.09, 2.08, 16.49], [-5.7, 6.76, 17.18], [-1.19, 4.69, 17.2], [-1.17, 0.27, 17.42], [-0.64, 6.44, 17.75], [-3.66, 0.54, 17.85], [-0.24, 2.51, 17.91], [-3.55, 4.49, 18.01], [-2.73, 2.79, 18.34], [-3.0, 6.24, 18.56], [-5.29, 4.17, 18.58], [-5.61, 0.97, 19.27], [-0.4, 6.2, 19.57], [-0.76, 3.01, 20.26], [-3.07, 0.91, 20.32], [-3.31, 4.37, 20.55], [-2.48, 2.68, 20.81], [-5.86, 4.68, 20.95], [-2.25, 6.58, 21.0], [-5.36, 0.73, 21.08], [-4.8, 6.86, 21.53], [-4.89, 2.48, 21.63], [-0.34, 0.46, 21.6], [-0.76, 5.16, 22.47], [-2.25, 2.48, 22.66], [-2.74, 7.19, 23.34], [-5.22, 5.07, 23.5], [-5.2, 0.58, 23.5], [-4.5, 6.87, 23.68], [-0.71, 1.02, 23.93], [-4.2, 2.93, 23.99], [0.05, 5.0, 24.22], [-6.52, 2.82, 24.54], [-7.47, 6.35, 25.51], [-2.66, 4.51, 25.58], [-4.61, 6.71, 25.62], [-11.73, 7.77, 6.99], [-13.31, 2.49, 7.9], [-8.76, 0.4, 8.07], [-9.07, 3.75, 8.22], [-8.14, 2.11, 8.6], [-11.44, 3.86, 8.68], [-8.16, 6.08, 8.72], [-11.37, 7.87, 8.68], [-10.51, 6.15, 9.08], [-10.69, 1.81, 9.36], [-13.11, 7.46, 9.38], [-13.43, 4.46, 9.98], [-7.91, 1.82, 10.42], [-8.57, 6.43, 10.97], [-10.87, 4.32, 11.01], [-11.1, 7.76, 11.35], [-10.31, 6.07, 11.59], [-13.3, 0.21, 11.68], [-9.91, 2.14, 11.78], [-13.24, 4.14, 11.81], [-12.41, 2.46, 12.19], [-12.66, 5.86, 12.4], [-8.16, 3.86, 12.42], [-8.47, 0.62, 13.11], [-10.07, 5.84, 13.41], [-10.39, 2.64, 14.1], [-12.68, 0.58, 14.12], [-12.95, 4.03, 14.34], [-12.13, 2.33, 14.67], [-8.64, 4.3, 14.77], [-12.02, 6.27, 14.83], [-8.24, 0.37, 14.93], [-7.7, 6.55, 15.26], [-7.69, 2.12, 15.48], [-9.97, 0.06, 15.5], [-10.59, 4.73, 16.19], [-11.89, 2.08, 16.49], [-12.51, 6.76, 17.18], [-7.99, 4.69, 17.2], [-7.97, 0.27, 17.42], [-7.44, 6.44, 17.75], [-10.46, 0.54, 17.85], [-7.04, 2.51, 17.91], [-10.35, 4.49, 18.01], [-9.53, 2.79, 18.34], [-9.8, 6.24, 18.56], [-12.09, 4.17, 18.58], [-12.41, 0.97, 19.27], [-7.21, 6.2, 19.57], [-7.51, 3.04, 20.24], [-9.74, 0.91, 20.24], [-10.05, 4.38, 20.45], [-9.27, 2.66, 20.76], [-12.55, 4.64, 20.92], [-9.24, 6.58, 21.1], [-12.16, 0.68, 21.09], [-11.68, 6.86, 21.15], [-11.49, 2.47, 21.53], [-7.1, 0.38, 21.58], [-7.7, 5.26, 22.61], [-8.9, 2.49, 22.6], [-9.82, 7.3, 23.32], [-11.71, 4.87, 23.29], [-11.96, 0.71, 23.39], [-11.61, 6.85, 24.31], [-7.72, 0.69, 23.88], [-10.85, 2.79, 23.88], [-7.34, 4.59, 24.36], [-13.04, 3.24, 25.25], [-13.81, 6.87, 24.74], [-8.73, 3.52, 25.43], [-10.36, 5.72, 25.64], [-12.92, 3.36, 36.27], [-0.94, 3.93, 34.05], [-0.54, 2.25, 32.9], [-12.88, 3.38, 31.7], [-0.92, 3.95, 30.45], [-0.53, 2.27, 29.21], [-12.87, 3.41, 27.99], [-0.93, 3.91, 26.76], [-10.9, 1.11, 36.27], [-12.51, 1.68, 34.05], [-12.41, 7.88, 32.9], [-10.86, 1.13, 31.7], [-12.49, 1.7, 30.45], [-12.42, 7.9, 29.17], [-10.87, 1.2, 27.97], [-12.51, 1.81, 26.83], [-12.05, 6.17, 36.27], [-13.67, 6.75, 34.05], [-13.28, 5.06, 32.9], [-12.02, 6.19, 31.7], [-13.65, 6.76, 30.45], [-13.29, 5.09, 29.16], [-12.02, 6.23, 27.99], [-13.66, 6.82, 26.71], [-8.0, 1.67, 36.27], [-9.62, 2.25, 34.05], [-9.23, 0.56, 32.9], [-7.96, 1.69, 31.7], [-9.6, 2.27, 30.45], [-9.24, 0.6, 29.19], [-7.92, 1.71, 27.96], [-9.54, 2.32, 26.87], [-9.16, 6.73, 36.27], [-10.78, 7.31, 34.05], [-10.38, 5.63, 32.9], [-9.12, 6.75, 31.7], [-10.77, 7.32, 30.44], [-10.36, 5.62, 29.19], [-9.12, 6.77, 28.02], [-10.77, 7.37, 26.88], [-10.03, 3.92, 36.27], [-11.65, 4.5, 34.05], [-11.25, 2.81, 32.9], [-9.99, 3.94, 31.7], [-11.64, 4.51, 30.44], [-11.25, 2.82, 29.19], [-10.02, 3.98, 27.97], [-11.71, 4.64, 26.75], [-5.11, 2.23, 36.27], [-6.73, 2.81, 34.05], [-6.33, 1.13, 32.9], [-5.07, 2.26, 31.7], [-6.71, 2.82, 30.44], [-6.34, 1.14, 29.18], [-5.06, 2.26, 28.0], [-6.62, 2.75, 26.67], [-6.26, 7.3, 36.27], [-7.88, 7.87, 34.05], [-7.49, 6.19, 32.9], [-6.23, 7.32, 31.7], [-7.87, 7.88, 30.45], [-7.48, 6.19, 29.22], [-6.2, 7.32, 28.0], [-7.82, 7.8, 26.93], [-7.13, 4.48, 36.27], [-8.75, 5.06, 34.05], [-8.36, 3.38, 32.9], [-7.1, 4.51, 31.7], [-8.74, 5.06, 30.45], [-8.32, 3.4, 29.16], [-7.1, 4.47, 27.94], [-8.81, 5.14, 26.75], [-2.21, 2.8, 36.27], [-3.83, 3.37, 34.05], [-3.44, 1.69, 32.9], [-2.17, 2.82, 31.7], [-3.82, 3.38, 30.46], [-3.42, 1.68, 29.23], [-2.15, 2.82, 28.03], [-3.71, 3.38, 26.94], [-3.37, 7.86, 36.27], [-4.7, 0.56, 34.05], [-4.6, 6.75, 32.9], [-3.33, 7.88, 31.7], [-4.69, 0.56, 30.45], [-4.59, 6.74, 29.2], [-3.34, 7.85, 28.0], [-4.62, 0.58, 26.87], [-4.24, 5.05, 36.27], [-5.86, 5.62, 34.05], [-5.46, 3.94, 32.9], [-4.2, 5.07, 31.7], [-5.84, 5.62, 30.45], [-5.46, 3.93, 29.17], [-4.19, 5.08, 27.98], [-5.89, 5.65, 26.85], [-0.19, 0.55, 36.27], [-1.8, 1.12, 34.05], [-1.7, 7.31, 32.9], [-0.15, 0.57, 31.7], [-1.79, 1.13, 30.47], [-1.69, 7.32, 29.19], [-0.11, 0.58, 28.01], [-1.77, 1.12, 27.0], [-1.34, 5.61, 36.27], [-2.96, 6.18, 34.05], [-2.57, 4.5, 32.9], [-1.31, 5.63, 31.7], [-2.94, 6.19, 30.45], [-2.55, 4.5, 29.2], [-1.28, 5.62, 27.93], [-2.93, 6.13, 26.8]], "largest_force_eV_per_A": 0.066}, "notes_on_the_results": {"warnings": ["LaNbO₄'s bare levels, and so the dipole, are those of its partly filled plane, and may be far from a real surface's. So may the line-up, where the crystals hardly bond.", "The joined cell has rearranged, moving an atom of O in LaNbO₄ by 1.3 Å, and another search could end elsewhere.", "The crystals have begun to react or mix, and the values include that. These atoms have lost at least half of their shortest bonds to their own crystal, and are bonded to the other: 1 O of LaNbO₄ (from Nb to Ti)."]}, "run_times": ["structure search with the learned potential PET-MAD and D3 (256 atoms): 597 s on 16 vCPUs (Intel Xeon).", "r²SCAN+rVV10 potentials and edges of a bulk crystal in our DFT code (12 atoms): 7 s on 16 vCPUs (AMD EPYC).", "HSE06 band edges of a bulk crystal in our DFT code (12 atoms): 18 s on 16 vCPUs (Intel Xeon).", "r²SCAN+rVV10 relaxation of a slab in our DFT code, 5 runs (112 to 256 atoms): 181 to 3,938 s each on 16 vCPUs (Intel Xeon).", "r²SCAN+rVV10 single point of a slab in our DFT code, 2 runs (256 atoms): 499 to 777 s each on 60 vCPUs (Intel Xeon).", "r²SCAN+rVV10 single point of a slab in our DFT code, 3 runs (112 to 144 atoms): 65 to 471 s each on 16 vCPUs (Intel Xeon)."]}